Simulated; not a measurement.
{"material": "P2₁ HfZrO₄(001) [ferroelectric hafnia (100)] on Cmc2₁ Si₂N₂O(110)", "family": "junctions of semiconductors and insulators", "design": {"substrate": "Si2N2O", "film": "HfZrO4 P2_1", "fit": 1}, "method": "One abrupt interface between two stoichiometric slabs in vacuum, at 0 K, with the film strained to the substrate. Indices are on the axes of each space group's standard setting. Each crystal was relaxed beforehand in r²SCAN+rVV10 in VASP. The learned potential PET-MAD ranked its faces and endings, and with D3 chose the arrangement, and but for magnetic metals and some other magnets set the film's thinning and inner displacements and each slab's far face, which DFT holds as they are. r²SCAN+rVV10 in our DFT code (PAW, 480 eV, dipole correction) relaxed up to 6 Å on each side of the interface, and the same atoms of each slab alone, for up to three pairs of endings. The values are those of the pair with the highest work of separation less the cost of its two cuts, which is the potential's less what the bare slabs gain in DFT. Band edges are those of the unstrained bulk crystals in HSE06, plus any spin–orbit shift from r²SCAN in VASP, lined up by the atoms' potentials in each slab's middle, and followed to the interface along any field there.", "check_against_measurements": {"summary": "The valence offsets were compared with published measurements on 103 pairs, whatever face was measured, and the conduction offsets on 40, many of them derived from measured gaps. They were 0.91 and 0.93 eV off (root mean square). Half of the valence offsets were within 0.38 eV, but 19 missed by over 1 eV, and the worst by 3.9 eV. Sorted afterwards, those with a face that is said to be made neutral by a partly filled plane, or with a warning of a field, did no better than predicting no change, and those with a gap of over 6 eV were about 1.2 eV off. The work and the dipole are unchecked. About a fifth of the library was added after this comparison: most of its magnets, ordered alloys and semimetals, every crystal of over 24 atoms, and those with Pr, Nd or a noble gas.", "properties": {"valence offset": {"bar": "missed, with a mean error in a change of 0.92 eV, against a bar of 0.35 and 1.76 for predicting no change", "least_change_taken_as_resolved": "0.95 eV"}, "conduction offset": {"bar": "missed, with a mean error in a change of 0.70 eV, against a bar of 0.35 and 1.42 for predicting no change", "least_change_taken_as_resolved": "0.95 eV"}}}, "warnings": ["Under this face, HfZrO₄'s ordered cell has planes with unlike shares of Hf and Zr, where a random alloy's are alike. So its bare levels and the values belong to this ordering and ending, and needn't be the alloy's.", "HfZrO₄ is a small ordered cell, which stands for a crystal whose mixed atoms are usually disordered. Its gap and band edges may differ from a random one's by a few tenths of an eV.", "Nothing tests how far the two crystals would react in time, or whether this interface could be grown. Other faces, endings or oxygen contents can give very different values."], "caution": "Some of these results are doubtful; see the notes after them.", "substrate": {"formula": "Si2N2O", "space_group": "Cmc2_1", "lattice_lengths_A": [8.874, 5.489, 4.849], "face": "(110)", "cells_in_the_ending": 1, "outer_planes_before_relaxing": "SiN, O at 0.6 Å, N at 1.2 Å, Si₂ at 1.6 Å", "on_the_relaxed_bare_face": "each element's outermost atom lies at a depth of 0.0 Å for N, 0.4 Å for Si and 0.5 Å for O", "hse06_gap_eV": 6.65, "r2scan_rvv10_gap_without_spin_orbit_coupling_eV": 5.54, "spin_orbit_coupling_included": false, "bare_ionisation_energy_eV": 7.83, "bare_electron_affinity_eV": 1.18}, "film": {"formula": "HfZrO4", "space_group": "P2_1", "lattice_lengths_A": [5.039, 5.06, 5.247], "face": "(001)", "cells_in_the_ending": 1, "outer_planes_before_relaxing": "O, O at 0.5 Å, Hf at 1.0 Å, Hf at 1.4 Å (the cut goes through a plane of O₂, and leaves it partly filled, with O)", "on_the_relaxed_bare_face": "each element's outermost atom lies at a depth of 0.0 Å for O, 0.9 Å for Hf and 3.5 Å for Zr", "note": "The lattice lengths are the unstrained crystal's, and the bare levels the strained film's.", "hse06_gap_eV": 5.72, "r2scan_rvv10_gap_without_spin_orbit_coupling_eV": 4.6, "spin_orbit_coupling_included": true, "bare_ionisation_energy_eV": 8.73, "bare_electron_affinity_eV": 3.01}, "fit": "1 cell of HfZrO₄(001) on 1 of Si₂N₂O(110), with [100] along [001], in 25.3 Å² and 88 atoms; the film is strained by +3.1% and −3.8% in the plane and +1.0% along its normal", "values": {"valence_offset_eV": -1.46, "conduction_offset_eV": -2.39, "work_of_separation_J_per_m2": 2.82, "shortest_distance_across_A": 1.66, "interface_dipole_eV": -0.56, "alignment": "staggered (type II), with the lower conduction edge in HfZrO₄ and the higher valence edge in Si₂N₂O"}, "standard_errors": {}, "definitions": {"valence_offset_eV": "The film's valence edge less the substrate's.", "conduction_offset_eV": "The film's conduction edge less the substrate's.", "work_of_separation_J_per_m2": "The energy to part the interface into two relaxed slabs, with the film still strained.", "shortest_distance_across_A": "The shortest distance between an atom of the substrate and one of the film.", "interface_dipole_eV": "How far joining raises the film's levels against the substrate's, from where a common vacuum level puts them."}, "search": ["the learned potential PET-MAD, with D3's dispersion, relaxed 64 placings of 2 pairs of endings, and has a work of separation of 2.87 J/m² for this one", "Si₂N₂O ends, before relaxing and in one cell of its face, in SiN, O at 0.6 Å, N at 1.2 Å, Si₂ at 1.6 Å", "HfZrO₄ ends, before relaxing and in one cell of its face, in O, O at 0.5 Å, Hf at 1.0 Å, Hf at 1.4 Å (the cut goes through a plane of O₂, and leaves it partly filled, with O)", "HfZrO₄'s indices are on its ordered cell's axes, and its (001) is the (100) face of its parent ferroelectric hafnia", "HfZrO₄ is chiral, and the search may have laid it in either hand"], "other_endings": ["in the same DFT with HfZrO₄ ending in O, O at 0.5 Å, Zr at 1.1 Å, Zr at 1.4 Å (the cut goes through a plane of O₂, and leaves it partly filled, with O), which ranks 0.09 J/m² behind: valence offset −1.34 eV, conduction offset −2.28 eV, dipole −0.59 eV and work of separation 2.73 J/m², with a bare ionisation energy of 8.58 eV for HfZrO₄ and O–Si nearest across (its joined cell's furthest atom, of O, moved 0.98 Å)"], "bonding": "shortest distance across 1.66 Å (O–Si, the film's atom first); contacts within 1.17 times their covalent radii and 0.7 Å of both atoms' shortest: O–Si 4.0 per nm² at 1.66 Å, Hf–N 4.0 per nm² at 2.17 Å", "structure": {"cell_A": [[4.849, 0.0, 0.0], [0.0, 5.217, 0.0], [0.0, 0.0, 53.76]], "symbols": "N Si O N Si Si N O Si N N Si O N Si Si N O Si N N Si O N Si Si N O Si N N Si O N Si Si N O Si N O O Zr Zr O O O O Hf Hf O O O O Zr Zr O O O O Hf Hf O O O O Zr Zr O O O O Hf Hf O O O O Zr Zr O O O O Hf Hf O O", "substrate_atoms": 40, "positions_from_the_learned_potential_A": [[0.73, 2.26, 7.34], [2.23, 2.62, 7.76], [2.81, 4.1, 7.87], [3.18, 1.46, 8.5], [0.03, 1.68, 8.74], [2.43, 0.01, 9.02], [0.75, 0.19, 9.31], [0.22, 2.77, 9.97], [4.85, 4.31, 10.42], [3.17, 4.71, 10.48], [0.75, 4.51, 11.96], [2.42, 4.88, 12.03], [2.68, 1.17, 12.56], [3.17, 3.77, 13.12], [4.85, 4.01, 13.43], [2.42, 2.33, 13.67], [0.75, 2.56, 13.99], [0.25, 5.16, 14.55], [4.85, 1.45, 15.08], [3.17, 1.84, 15.15], [0.75, 1.61, 16.62], [2.42, 1.99, 16.69], [2.68, 3.5, 17.22], [3.17, 0.89, 17.79], [4.85, 1.12, 18.1], [2.42, 4.66, 18.34], [0.75, 4.89, 18.66], [0.25, 2.27, 19.22], [4.85, 3.78, 19.75], [3.18, 4.18, 19.81], [0.76, 3.91, 21.28], [2.43, 4.29, 21.37], [2.71, 0.55, 21.96], [3.19, 3.15, 22.41], [0.0, 3.36, 22.73], [2.45, 1.73, 23.07], [0.76, 1.91, 23.27], [0.27, 4.49, 23.87], [4.8, 0.8, 24.3], [3.22, 1.34, 24.52], [2.5, 0.97, 46.42], [0.03, 3.41, 46.24], [3.62, 4.84, 45.49], [1.29, 2.16, 45.28], [0.26, 0.54, 44.6], [2.54, 3.56, 44.34], [2.58, 0.93, 43.8], [0.24, 3.1, 43.46], [1.32, 4.8, 42.88], [3.6, 2.16, 42.51], [4.59, 0.38, 41.96], [2.28, 3.52, 41.55], [2.28, 0.9, 41.21], [4.54, 2.91, 40.73], [3.59, 4.81, 40.21], [1.36, 2.2, 39.85], [0.41, 0.3, 39.33], [2.68, 3.51, 38.79], [2.69, 0.9, 38.6], [0.39, 2.92, 38.07], [1.36, 4.79, 37.57], [3.58, 2.19, 37.19], [4.56, 0.32, 36.69], [2.26, 3.52, 36.16], [2.27, 0.91, 35.97], [4.54, 2.91, 35.43], [3.59, 4.81, 34.91], [1.36, 2.2, 34.55], [0.41, 0.3, 34.03], [2.68, 3.51, 33.49], [2.69, 0.9, 33.3], [0.39, 2.92, 32.78], [1.36, 4.79, 32.27], [3.58, 2.19, 31.9], [4.56, 0.32, 31.39], [2.28, 3.51, 30.89], [2.28, 0.91, 30.6], [4.57, 2.94, 30.13], [3.61, 4.79, 29.61], [1.32, 2.17, 29.24], [0.36, 0.37, 28.68], [2.59, 3.52, 28.32], [2.68, 0.93, 27.81], [0.27, 3.07, 27.4], [1.4, 4.7, 26.97], [3.54, 2.24, 26.49], [0.42, 0.91, 25.88], [2.63, 3.8, 25.75]], "relaxed_positions_A": [[0.73, 2.26, 7.34], [2.23, 2.62, 7.76], [2.81, 4.1, 7.87], [3.18, 1.46, 8.5], [0.03, 1.68, 8.74], [2.43, 0.01, 9.02], [0.75, 0.19, 9.31], [0.22, 2.77, 9.97], [4.85, 4.31, 10.42], [3.17, 4.71, 10.48], [0.75, 4.51, 11.96], [2.42, 4.88, 12.03], [2.68, 1.17, 12.56], [3.17, 3.77, 13.12], [4.85, 4.01, 13.43], [2.42, 2.33, 13.67], [0.75, 2.56, 13.99], [0.25, 5.16, 14.55], [4.85, 1.45, 15.08], [3.17, 1.84, 15.15], [0.75, 1.61, 16.62], [2.42, 1.99, 16.69], [2.68, 3.5, 17.22], [3.17, 0.89, 17.79], [4.85, 1.12, 18.1], [2.42, 4.66, 18.34], [0.75, 4.89, 18.66], [0.25, 2.27, 19.22], [4.85, 3.78, 19.75], [3.17, 4.17, 19.82], [0.75, 3.92, 21.29], [2.43, 4.29, 21.37], [2.72, 0.55, 21.97], [3.18, 3.15, 22.42], [-0.0, 3.36, 22.74], [2.44, 1.73, 23.07], [0.75, 1.91, 23.28], [0.27, 4.47, 23.9], [4.78, 0.79, 24.3], [3.21, 1.34, 24.53], [2.51, 1.0, 46.4], [0.04, 3.43, 46.22], [3.63, 4.86, 45.47], [1.29, 2.19, 45.26], [0.26, 0.57, 44.58], [2.55, 3.58, 44.32], [2.59, 0.96, 43.77], [0.25, 3.12, 43.44], [1.33, 4.82, 42.86], [3.61, 2.19, 42.49], [4.6, 0.41, 41.94], [2.29, 3.55, 41.53], [2.29, 0.93, 41.19], [4.55, 2.93, 40.71], [3.6, 4.84, 40.19], [1.36, 2.23, 39.83], [0.42, 0.32, 39.31], [2.69, 3.54, 38.77], [2.69, 0.93, 38.58], [0.4, 2.95, 38.05], [1.37, 4.82, 37.54], [3.59, 2.21, 37.17], [4.57, 0.34, 36.66], [2.27, 3.54, 36.14], [2.27, 0.93, 35.95], [4.54, 2.93, 35.41], [3.6, 4.84, 34.89], [1.36, 2.23, 34.53], [0.42, 0.32, 34.01], [2.69, 3.54, 33.47], [2.69, 0.93, 33.28], [0.39, 2.95, 32.75], [1.37, 4.82, 32.25], [3.59, 2.21, 31.88], [4.57, 0.34, 31.37], [2.28, 3.53, 30.88], [2.28, 0.93, 30.6], [4.56, 2.95, 30.11], [3.61, 4.81, 29.59], [1.32, 2.18, 29.21], [0.37, 0.37, 28.67], [2.6, 3.52, 28.31], [2.69, 0.93, 27.8], [0.29, 3.08, 27.39], [1.42, 4.7, 26.94], [3.55, 2.24, 26.47], [0.41, 0.91, 25.88], [2.66, 3.81, 25.74]], "largest_force_eV_per_A": 0.069}, "notes_on_the_results": {"warnings": ["HfZrO₄'s bare levels, and so the dipole, are those of its partly filled plane, and may be far from a real surface's. So may the line-up, where the crystals hardly bond."]}, "run_times": ["structure search with the learned potential PET-MAD and D3 (88 atoms): 274 s on 16 vCPUs (AMD EPYC).", "r²SCAN+rVV10 potentials and edges of a bulk crystal in our DFT code, 2 runs (10 to 12 atoms): 9 to 12 s each on 16 vCPUs (AMD EPYC).", "HSE06 band edges of a bulk crystal in our DFT code, 2 runs (10 to 12 atoms): 7 to 15 s each on 16 vCPUs (AMD EPYC, Intel Xeon).", "r²SCAN+rVV10 relaxation of a slab in our DFT code, 5 runs (40 to 88 atoms): 29 to 337 s each on 16 vCPUs (AMD EPYC).", "r²SCAN+rVV10 single point of a slab in our DFT code, 5 runs (40 to 88 atoms): 11 to 95 s each on 16 vCPUs (AMD EPYC)."]}